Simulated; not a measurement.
{"material": "F-43m BeS(100) on P-4m2 HgCdTe₂(100) [zincblende (110)]", "family": "junctions of semiconductors and insulators", "design": {"substrate": "HgCdTe2", "film": "BeS", "fit": 1}, "method": "One abrupt interface between two stoichiometric slabs in vacuum, at 0 K, with the film strained to the substrate. Indices are on the axes of each space group's standard setting. Each crystal was relaxed beforehand in r²SCAN+rVV10 in VASP. The learned potential PET-MAD ranked its faces and endings, and with D3 chose the arrangement, and but for magnetic metals and some other magnets set the film's thinning and inner displacements and each slab's far face, which DFT holds as they are. r²SCAN+rVV10 in our DFT code (PAW, 480 eV, dipole correction) relaxed up to 6 Å on each side of the interface, and the same atoms of each slab alone, for up to three pairs of endings. The values are those of the pair with the highest work of separation less the cost of its two cuts, which is the potential's less what the bare slabs gain in DFT. Band edges are those of the unstrained bulk crystals in HSE06, plus any spin–orbit shift from r²SCAN in VASP, lined up by the atoms' potentials in each slab's middle, and followed to the interface along any field there.", "check_against_measurements": {"summary": "The valence offsets were compared with published measurements on 103 pairs, whatever face was measured, and the conduction offsets on 40, many of them derived from measured gaps. They were 0.91 and 0.93 eV off (root mean square). Half of the valence offsets were within 0.38 eV, but 19 missed by over 1 eV, and the worst by 3.9 eV. Sorted afterwards, those with a face that is said to be made neutral by a partly filled plane, or with a warning of a field, did no better than predicting no change, and those with a gap of over 6 eV were about 1.2 eV off. The work and the dipole are unchecked. About a fifth of the library was added after this comparison: most of its magnets, ordered alloys and semimetals, every crystal of over 24 atoms, and those with Pr, Nd or a noble gas.", "properties": {"valence offset": {"bar": "missed, with a mean error in a change of 0.92 eV, against a bar of 0.35 and 1.76 for predicting no change", "least_change_taken_as_resolved": "0.95 eV"}, "conduction offset": {"bar": "missed, with a mean error in a change of 0.70 eV, against a bar of 0.35 and 1.42 for predicting no change", "least_change_taken_as_resolved": "0.95 eV"}}}, "known_limit": "Our DFT code often warns that a k-mesh, which is shifted off Γ, lacks the crystal's symmetry. For 107 bulk crystals with that warning, the HSE06 gaps were within 0.1 eV of VASP's. Its effect on the slabs is untested.", "warnings": ["Spin–orbit coupling may close or invert HgCdTe₂'s gap, which these edges don't allow for, so they may be out by a few tenths of an eV.", "Under this face, HgCdTe₂'s ordered cell has planes with unlike shares of Hg and Cd, where a random alloy's are alike. So its bare levels and the values belong to this ordering and ending, and needn't be the alloy's.", "HgCdTe₂ is a small ordered cell, which stands for a crystal whose mixed atoms are usually disordered. Its gap and band edges may differ from a random one's by a few tenths of an eV.", "Nothing tests how far the two crystals would react in time, or whether this interface could be grown. Other faces, endings or oxygen contents can give very different values."], "caution": "Some of these results are doubtful; see the notes after them.", "substrate": {"formula": "HgCdTe2", "space_group": "P-4m2", "lattice_lengths_A": [4.609, 4.609, 6.555], "face": "(100)", "cells_in_the_ending": 1, "outer_planes_before_relaxing": "CdTe, HgTe at 2.3 Å", "on_the_relaxed_bare_face": "each element's outermost atom lies at a depth of 0.0 Å for Te, 0.8 Å for Cd and 2.4 Å for Hg", "hse06_gap_eV": 0.43, "r2scan_rvv10_gap_without_spin_orbit_coupling_eV": 0.29, "spin_orbit_coupling_included": true, "bare_ionisation_energy_eV": 5.1, "bare_electron_affinity_eV": 4.67}, "film": {"formula": "BeS", "space_group": "F-43m", "lattice_lengths_A": [4.865, 4.865, 4.865], "face": "(100)", "cells_in_the_ending": 2, "outer_planes_before_relaxing": "Be, S₂ at 1.2 Å, Be₂ at 2.4 Å", "on_the_relaxed_bare_face": "each element's outermost atom lies at a depth of 0.0 Å for Be and 0.2 Å for S", "note": "The lattice lengths are the unstrained crystal's, and the bare levels the strained film's.", "hse06_gap_eV": 4.08, "r2scan_rvv10_gap_without_spin_orbit_coupling_eV": 3.53, "spin_orbit_coupling_included": false, "bare_ionisation_energy_eV": 6.85, "bare_electron_affinity_eV": 2.77}, "fit": "8 cells of BeS(100) on 3 of HgCdTe₂(100), with [011] along [001], in 90.6 Å² and 188 atoms; the film is strained by +0.5% and −4.7% in the plane and +1.8% along its normal", "values": {"valence_offset_eV": -1.08, "conduction_offset_eV": 2.56, "work_of_separation_J_per_m2": 0.31, "shortest_distance_across_A": 2.46, "interface_dipole_eV": 0.66, "alignment": "straddling (type I), with the lower conduction edge in HgCdTe₂ and the higher valence edge in HgCdTe₂"}, "standard_errors": {}, "definitions": {"valence_offset_eV": "The film's valence edge less the substrate's.", "conduction_offset_eV": "The film's conduction edge less the substrate's.", "work_of_separation_J_per_m2": "The energy to part the interface into two relaxed slabs, with the film still strained.", "shortest_distance_across_A": "The shortest distance between an atom of the substrate and one of the film.", "interface_dipole_eV": "How far joining raises the film's levels against the substrate's, from where a common vacuum level puts them."}, "search": ["the learned potential PET-MAD, with D3's dispersion, relaxed 32 placings of 4 pairs of endings, and has a work of separation of 0.39 J/m² for this one", "HgCdTe₂ ends, before relaxing and in one cell of its face, in CdTe, HgTe at 2.3 Å", "BeS(100) is made neutral by a partly filled outer plane, and ends, before relaxing and in 2 cells of its face, in Be, S₂ at 1.2 Å, Be₂ at 2.4 Å", "HgCdTe₂'s indices are on its ordered cell's axes, and its (100) is the (110) face of its parent zincblende"], "other_endings": ["in the same DFT with BeS ending in S, Be₂ at 1.2 Å, S₂ at 2.4 Å, which ranks 0.19 J/m² behind: valence offset −3.44 eV, conduction offset +0.21 eV, dipole +0.06 eV and work of separation 0.12 J/m², with a bare ionisation energy of 8.60 eV for BeS and S–Te nearest across (its joined cell's furthest atom, of Cd, moved 0.78 Å; less sure, for a field in a slab)", "in the same DFT with HgCdTe₂ ending in HgTe, CdTe at 2.3 Å and BeS ending in S, Be₂ at 1.2 Å, S₂ at 2.4 Å, which ranks 0.19 J/m² behind: valence offset −3.34 eV, conduction offset +0.30 eV, dipole +0.05 eV and work of separation 0.12 J/m², with a bare ionisation energy of 5.21 eV for HgCdTe₂, a bare ionisation energy of 8.60 eV for BeS and S–Te nearest across (its joined cell's furthest atom, of Hg, moved 0.82 Å; less sure, for a field in a slab)"], "bonding": "shortest distance across 2.46 Å (Be–Te, the film's atom first); contacts within 1.17 times their covalent radii and 0.7 Å of both atoms' shortest: Be–Te 3.3 per nm² at 2.46–2.47 Å, S–Cd 4.4 per nm² at 2.74–2.85 Å, Be–Cd 2.2 per nm² at 2.80–2.81 Å", "structure": {"cell_A": [[0.0, 6.555, 0.0], [-13.827, 0.0, 0.0], [0.0, 0.0, 56.0]], "symbols": "Hg Te Cd Te Hg Te Cd Te Hg Te Cd Te Hg Te Cd Te Hg Te Cd Te Hg Te Cd Te Hg Te Cd Te Hg Te Cd Te Hg Te Cd Te Hg Te Cd Te Hg Te Cd Te Hg Te Cd Te Hg Te Cd Te Hg Te Cd Te Hg Te Cd Te Be S S Be Be S S Be Be S S Be Be S S Be Be S S Be Be S S Be Be S S Be Be S S Be Be S S Be Be S S Be Be S S Be Be S S Be Be S S Be Be S S Be Be S S Be Be S S Be Be S S Be Be S S Be Be S S Be Be S S Be Be S S Be Be S S Be Be S S Be Be S S Be Be S S Be Be S S Be Be S S Be Be S S Be Be S S Be Be S S Be Be S S Be Be S S Be", "substrate_atoms": 60, "positions_from_the_learned_potential_A": [[-9.22, 6.11, 8.16], [-6.92, 4.78, 7.36], [-6.91, 3.36, 9.8], [-9.22, 1.7, 9.9], [-9.22, 0.0, 12.18], [-6.91, 4.91, 12.18], [-6.91, 3.28, 14.48], [-9.22, 1.65, 14.48], [-9.22, 0.0, 16.79], [-6.91, 4.91, 16.79], [-6.91, 3.28, 19.09], [-9.22, 1.65, 19.09], [-9.22, 0.0, 21.4], [-6.91, 4.91, 21.4], [-6.91, 3.28, 23.7], [-9.22, 1.65, 23.7], [-9.4, 6.41, 25.89], [-6.95, 4.91, 25.98], [-6.63, 3.16, 28.08], [-9.07, 1.77, 28.08], [-4.61, 6.11, 8.16], [-2.31, 4.78, 7.36], [-2.3, 3.36, 9.8], [-4.61, 1.7, 9.9], [-4.61, 0.0, 12.18], [-2.3, 4.91, 12.18], [-2.3, 3.28, 14.48], [-4.61, 1.65, 14.48], [-4.61, 0.0, 16.79], [-2.3, 4.91, 16.79], [-2.3, 3.28, 19.09], [-4.61, 1.65, 19.09], [-4.61, 0.0, 21.4], [-2.3, 4.91, 21.4], [-2.3, 3.28, 23.7], [-4.61, 1.65, 23.7], [-4.6, 6.32, 25.71], [-2.26, 4.9, 25.99], [-2.63, 3.16, 28.09], [-4.63, 1.28, 28.08], [-0.0, 6.11, 8.16], [-11.52, 4.78, 7.36], [-11.52, 3.36, 9.8], [-13.82, 1.7, 9.9], [0.0, 0.0, 12.18], [-11.52, 4.91, 12.18], [-11.52, 3.28, 14.48], [0.0, 1.65, 14.48], [0.0, 0.0, 16.79], [-11.52, 4.91, 16.79], [-11.52, 3.28, 19.09], [0.0, 1.65, 19.09], [0.0, 0.0, 21.4], [-11.52, 4.91, 21.4], [-11.52, 3.28, 23.7], [0.0, 1.65, 23.7], [-13.64, 6.43, 25.9], [-11.52, 4.69, 26.27], [-11.53, 2.85, 28.98], [-0.17, 1.79, 28.08], [-11.54, 3.02, 48.64], [-1.17, 4.48, 48.34], [-1.17, 1.55, 48.35], [-13.26, 4.65, 47.1], [-13.27, 1.37, 47.1], [-13.26, 3.01, 45.83], [-2.9, 3.01, 45.83], [-11.54, 3.01, 44.63], [-1.17, 3.01, 44.64], [-1.17, 4.65, 43.38], [-1.17, 1.37, 43.38], [-13.27, 4.65, 42.17], [-13.27, 1.37, 42.17], [-13.27, 3.01, 40.9], [-2.9, 3.01, 40.9], [-11.54, 3.01, 39.69], [-1.17, 3.01, 39.69], [-1.17, 4.65, 38.43], [-1.17, 1.37, 38.43], [-13.27, 4.65, 37.22], [-13.27, 1.37, 37.22], [-13.27, 3.01, 35.95], [-2.9, 3.01, 35.95], [-11.54, 3.02, 34.79], [-1.19, 3.01, 34.76], [-1.23, 4.65, 33.52], [-1.22, 1.38, 33.5], [-13.39, 4.69, 32.34], [-2.88, 4.67, 32.19], [-13.18, 3.04, 31.17], [-2.83, 3.01, 30.89], [-1.0, 2.48, 30.27], [-4.62, 3.02, 48.64], [-8.08, 4.48, 48.34], [-8.08, 1.55, 48.35], [-6.35, 4.65, 47.1], [-6.35, 1.37, 47.1], [-6.34, 3.01, 45.83], [-9.81, 3.01, 45.83], [-4.62, 3.01, 44.63], [-8.08, 3.01, 44.64], [-8.08, 4.65, 43.38], [-8.08, 1.37, 43.38], [-6.35, 4.65, 42.17], [-6.35, 1.37, 42.17], [-6.35, 3.01, 40.9], [-9.81, 3.01, 40.9], [-4.62, 3.01, 39.69], [-8.08, 3.01, 39.69], [-8.08, 4.65, 38.43], [-8.08, 1.37, 38.43], [-6.35, 4.65, 37.22], [-6.35, 1.37, 37.22], [-6.35, 3.01, 35.95], [-9.81, 3.01, 35.95], [-4.62, 3.01, 34.71], [-8.06, 3.01, 34.75], [-8.02, 4.65, 33.52], [-8.03, 1.38, 33.5], [-6.37, 4.67, 32.18], [-9.69, 4.69, 32.34], [-6.41, 3.01, 30.89], [-9.89, 3.04, 31.17], [-8.24, 2.47, 30.27], [-1.17, 6.29, 48.64], [-4.62, 1.2, 48.34], [-4.63, 4.83, 48.35], [-2.89, 1.37, 47.1], [-2.9, 4.65, 47.1], [-2.89, 6.29, 45.83], [-6.36, 6.29, 45.83], [-1.17, 6.29, 44.63], [-4.62, 6.29, 44.64], [-4.62, 1.37, 43.38], [-4.62, 4.65, 43.38], [-2.9, 1.37, 42.17], [-2.9, 4.65, 42.17], [-2.9, 6.29, 40.9], [-6.35, 6.29, 40.9], [-1.17, 6.29, 39.69], [-4.62, 6.29, 39.69], [-4.62, 1.37, 38.43], [-4.62, 4.65, 38.43], [-2.9, 1.37, 37.22], [-2.9, 4.65, 37.22], [-2.9, 6.29, 35.95], [-6.35, 6.29, 35.95], [-1.19, 6.3, 34.75], [-4.62, 6.28, 34.69], [-4.62, 1.38, 33.42], [-4.62, 4.63, 33.41], [-2.9, 1.33, 32.18], [-6.34, 1.33, 32.18], [-2.81, 6.27, 30.9], [-6.43, 6.27, 30.91], [-4.63, 0.08, 30.21], [-8.08, 6.29, 48.64], [-11.54, 1.2, 48.34], [-11.54, 4.83, 48.35], [-9.81, 1.37, 47.1], [-9.81, 4.65, 47.1], [-9.8, 6.29, 45.83], [-13.27, 6.29, 45.83], [-8.08, 6.29, 44.63], [-11.54, 6.29, 44.64], [-11.54, 1.37, 43.38], [-11.54, 4.65, 43.38], [-9.81, 1.37, 42.17], [-9.81, 4.65, 42.17], [-9.81, 6.29, 40.9], [-13.27, 6.29, 40.9], [-8.08, 6.29, 39.69], [-11.54, 6.29, 39.69], [-11.54, 1.37, 38.43], [-11.54, 4.65, 38.43], [-9.81, 1.37, 37.22], [-9.81, 4.65, 37.22], [-9.81, 6.29, 35.95], [-13.27, 6.29, 35.95], [-8.06, 6.29, 34.75], [-11.54, 6.28, 34.83], [-11.54, 1.34, 33.53], [-11.54, 4.68, 33.51], [-9.74, 1.35, 32.33], [-13.33, 1.35, 32.33], [-9.77, 6.28, 31.07], [-13.31, 6.28, 31.07], [-11.54, 6.27, 31.88]], "relaxed_positions_A": [[-9.22, 6.11, 8.16], [-6.92, 4.78, 7.36], [-6.91, 3.36, 9.8], [-9.22, 1.7, 9.9], [-9.22, 0.0, 12.18], [-6.91, 4.91, 12.18], [-6.91, 3.28, 14.48], [-9.22, 1.65, 14.48], [-9.22, 0.0, 16.79], [-6.91, 4.91, 16.79], [-6.91, 3.28, 19.09], [-9.22, 1.65, 19.09], [-9.22, 0.0, 21.4], [-6.91, 4.91, 21.4], [-6.91, 3.28, 23.7], [-9.22, 1.65, 23.7], [-9.41, 6.41, 25.88], [-6.96, 4.92, 25.97], [-6.63, 3.13, 28.05], [-9.08, 1.75, 28.08], [-4.61, 6.11, 8.16], [-2.31, 4.78, 7.36], [-2.3, 3.36, 9.8], [-4.61, 1.7, 9.9], [-4.61, 0.0, 12.18], [-2.3, 4.91, 12.18], [-2.3, 3.28, 14.48], [-4.61, 1.65, 14.48], [-4.61, 0.0, 16.79], [-2.3, 4.91, 16.79], [-2.3, 3.28, 19.09], [-4.61, 1.65, 19.09], [-4.61, 0.0, 21.4], [-2.3, 4.91, 21.4], [-2.3, 3.28, 23.7], [-4.61, 1.65, 23.7], [-4.6, 6.32, 25.7], [-2.26, 4.91, 25.98], [-2.62, 3.13, 28.06], [-4.62, 1.27, 28.08], [-0.0, 6.11, 8.16], [-11.52, 4.78, 7.36], [-11.52, 3.36, 9.8], [-13.82, 1.7, 9.9], [0.0, 0.0, 12.18], [-11.52, 4.91, 12.18], [-11.52, 3.28, 14.48], [0.0, 1.65, 14.48], [0.0, 0.0, 16.79], [-11.52, 4.91, 16.79], [-11.52, 3.28, 19.09], [0.0, 1.65, 19.09], [0.0, 0.0, 21.4], [-11.52, 4.91, 21.4], [-11.52, 3.28, 23.7], [0.0, 1.65, 23.7], [-13.63, 6.42, 25.88], [-11.52, 4.69, 26.28], [-11.53, 2.83, 28.99], [-0.16, 1.76, 28.08], [-11.54, 3.01, 48.66], [-1.17, 4.48, 48.36], [-1.17, 1.55, 48.37], [-13.26, 4.65, 47.12], [-13.27, 1.37, 47.12], [-13.26, 3.01, 45.85], [-2.9, 3.01, 45.85], [-11.54, 3.01, 44.65], [-1.17, 3.01, 44.66], [-1.17, 4.65, 43.4], [-1.17, 1.37, 43.4], [-13.27, 4.65, 42.19], [-13.27, 1.37, 42.19], [-13.27, 3.01, 40.92], [-2.9, 3.01, 40.92], [-11.54, 3.01, 39.71], [-1.17, 3.01, 39.71], [-1.17, 4.65, 38.45], [-1.17, 1.37, 38.45], [-13.27, 4.65, 37.24], [-13.27, 1.37, 37.24], [-13.27, 3.01, 35.97], [-2.9, 3.01, 35.97], [-11.54, 3.01, 34.81], [-1.19, 3.01, 34.77], [-1.23, 4.65, 33.53], [-1.21, 1.38, 33.51], [-13.38, 4.69, 32.35], [-2.88, 4.67, 32.2], [-13.18, 3.04, 31.17], [-2.83, 3.02, 30.89], [-1.01, 2.5, 30.27], [-4.62, 3.01, 48.66], [-8.08, 4.48, 48.36], [-8.08, 1.55, 48.37], [-6.35, 4.65, 47.12], [-6.35, 1.37, 47.12], [-6.34, 3.01, 45.85], [-9.81, 3.01, 45.85], [-4.62, 3.01, 44.65], [-8.08, 3.01, 44.66], [-8.08, 4.65, 43.4], [-8.08, 1.37, 43.4], [-6.35, 4.65, 42.19], [-6.35, 1.37, 42.19], [-6.35, 3.01, 40.92], [-9.81, 3.01, 40.92], [-4.62, 3.01, 39.71], [-8.08, 3.01, 39.71], [-8.08, 4.65, 38.45], [-8.08, 1.37, 38.45], [-6.35, 4.65, 37.24], [-6.35, 1.37, 37.24], [-6.35, 3.01, 35.97], [-9.81, 3.01, 35.97], [-4.62, 3.01, 34.72], [-8.06, 3.01, 34.77], [-8.02, 4.65, 33.53], [-8.04, 1.38, 33.51], [-6.36, 4.67, 32.2], [-9.69, 4.69, 32.35], [-6.41, 3.02, 30.89], [-9.89, 3.04, 31.17], [-8.23, 2.5, 30.27], [-1.17, 6.29, 48.66], [-4.62, 1.2, 48.36], [-4.63, 4.83, 48.37], [-2.89, 1.37, 47.12], [-2.9, 4.65, 47.12], [-2.89, 6.29, 45.85], [-6.36, 6.29, 45.85], [-1.17, 6.29, 44.65], [-4.62, 6.29, 44.66], [-4.62, 1.37, 43.4], [-4.62, 4.65, 43.4], [-2.9, 1.37, 42.19], [-2.9, 4.65, 42.19], [-2.9, 6.29, 40.92], [-6.35, 6.29, 40.92], [-1.17, 6.29, 39.71], [-4.62, 6.29, 39.71], [-4.62, 1.37, 38.45], [-4.62, 4.65, 38.45], [-2.9, 1.37, 37.24], [-2.9, 4.65, 37.24], [-2.9, 6.29, 35.97], [-6.35, 6.29, 35.97], [-1.19, 6.3, 34.77], [-4.62, 6.28, 34.71], [-4.62, 1.38, 33.44], [-4.62, 4.63, 33.43], [-2.9, 1.34, 32.19], [-6.34, 1.34, 32.2], [-2.82, 6.28, 30.92], [-6.43, 6.28, 30.92], [-4.62, 0.08, 30.23], [-8.08, 6.29, 48.66], [-11.54, 1.2, 48.36], [-11.54, 4.83, 48.37], [-9.81, 1.37, 47.12], [-9.81, 4.65, 47.12], [-9.8, 6.29, 45.85], [-13.27, 6.29, 45.85], [-8.08, 6.29, 44.65], [-11.54, 6.29, 44.66], [-11.54, 1.37, 43.4], [-11.54, 4.65, 43.4], [-9.81, 1.37, 42.19], [-9.81, 4.65, 42.19], [-9.81, 6.29, 40.92], [-13.27, 6.29, 40.92], [-8.08, 6.29, 39.71], [-11.54, 6.29, 39.71], [-11.54, 1.37, 38.45], [-11.54, 4.65, 38.45], [-9.81, 1.37, 37.24], [-9.81, 4.65, 37.24], [-9.81, 6.29, 35.97], [-13.27, 6.29, 35.97], [-8.06, 6.29, 34.77], [-11.54, 6.29, 34.83], [-11.54, 1.34, 33.54], [-11.54, 4.68, 33.53], [-9.75, 1.34, 32.33], [-13.33, 1.34, 32.33], [-9.76, 6.28, 31.06], [-13.32, 6.28, 31.06], [-11.54, 6.25, 31.81]], "largest_force_eV_per_A": 0.018}, "notes_on_the_results": {"warnings": ["The slab of BeS carries a field, by which its levels are put 0.14 eV lower at the interface than in its middle. The values are less sure for that.", "BeS's bare levels, and so the dipole, are those of its partly filled plane, and may be far from a real surface's. So may the line-up, where the crystals hardly bond.", "The joined cell has rearranged, moving an atom of Be in BeS by 2.0 Å, and another search could end elsewhere.", "Alone, the slab of BeS has rearranged, moving an atom of Be by 1.8 Å, much as in the joined cell. Its bare levels are that slab's, and the work is measured against it."]}, "run_times": ["structure search with the learned potential PET-MAD and D3 (188 atoms): 570 s on 16 vCPUs (AMD EPYC).", "r²SCAN+rVV10 potentials and edges of a bulk crystal in our DFT code, 2 runs (2 to 4 atoms): 4 s each on 16 vCPUs (AMD EPYC).", "HSE06 band edges of a bulk crystal in our DFT code, 2 runs (2 to 4 atoms): 6 to 8 s each on 16 vCPUs (AMD EPYC).", "r²SCAN+rVV10 relaxation of a slab in our DFT code, 7 runs (60 to 188 atoms): 144 to 1,154 s each on 16 vCPUs (Intel Xeon).", "r²SCAN+rVV10 single point of a slab in our DFT code, 7 runs (60 to 188 atoms): 67 to 372 s each on 16 vCPUs (Intel Xeon)."]}